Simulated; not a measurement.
{"material": "amorphous Si₈₉Al₁₁ oxynitride with 30% N", "family": "silicate, aluminate and oxynitride glasses", "design": {"Al": 11, "Mg": 0, "Sr": 0, "La": 0, "Y": 0, "Sc": 0, "Ta": 0, "Ti": 0, "nitrogen": 30}, "nominal_atomic_percent": {"Si": 33.07, "Al": 4.09, "O": 43.99, "N": 18.85}, "method": "One small cell of this glass, which a learned potential quenched from the melt. r²SCAN in the DFT code relaxed the atoms without spin, in a cell whose volume the potential had set, and HSE06 was run on the result. A gap lies between a cell's highest filled and lowest empty levels at Γ, so tail and defect states count. The formation energy is from the elements' crystals and O₂ and N₂ molecules, with no correction. The quench is many orders of magnitude faster than any real melt's, and the glass has no hydrogen or pores, so a deposited film may be denser or lighter. This composition may crystallise, unmix or lose nitrogen when it is really melted.", "check_against_measurements": "None of these values has been checked against measurements.", "atoms_in_the_cell": {"Al": 3, "N": 15, "O": 34, "Si": 26}, "shows_crystalline_order": false, "formation_energy_ev_per_atom": -2.264, "r2scan_gap_ev": 3.848, "hse06_gap_ev": 4.837, "relaxation": {"converged": true, "steps": 6, "energy_change_ev": -0.079, "largest_force_left_ev_per_angstrom": 0.018}, "structure_from_the_learned_potential": {"cubic_cell_side_angstrom": 10.033, "positions_angstrom": {"Al": [[0.253, 1.704, 8.518], [7.142, 2.18, 0.343], [1.216, 0.335, 0.656]], "N": [[4.212, 8.32, 0.732], [2.056, 3.628, 1.761], [0.5, 2.429, 6.844], [2.103, 7.016, 5.893], [9.486, 7.072, 4.607], [5.24, 7.172, 2.591], [2.725, 4.01, 5.593], [7.387, 5.594, 3.111], [4.247, 4.678, 3.084], [0.004, 5.058, 6.01], [1.124, 1.066, 2.377], [8.412, 5.178, 0.518], [6.908, 7.698, 0.174], [5.318, 5.5, 5.126], [9.814, 7.933, 6.876]], "O": [[2.625, 7.363, 8.692], [5.405, 9.809, 2.999], [6.975, 0.468, 0.323], [7.111, 3.093, 1.829], [7.838, 2.978, 5.996], [5.184, 5.61, 0.193], [7.997, 9.285, 8.273], [7.419, 6.382, 6.583], [2.561, 6.236, 1.196], [5.928, 3.032, 9.524], [1.628, 8.733, 0.72], [9.484, 7.434, 9.414], [1.738, 5.587, 3.653], [1.636, 1.867, 9.726], [0.275, 10.003, 8.945], [4.7, 7.035, 7.156], [7.114, 0.946, 4.594], [5.509, 4.752, 7.72], [0.724, 2.939, 4.267], [9.024, 7.382, 1.922], [9.493, 3.599, 2.303], [5.679, 1.232, 6.781], [2.49, 1.285, 4.875], [0.815, 4.261, 9.433], [3.445, 3.881, 9.35], [8.931, 2.481, 9.617], [8.677, 4.323, 7.96], [7.478, 8.432, 3.749], [5.511, 9.305, 8.418], [0.898, 9.37, 4.621], [5.293, 2.879, 4.936], [5.726, 9.001, 5.581], [3.495, 9.25, 6.892], [2.996, 9.186, 3.154]], "Si": [[9.474, 8.66, 8.351], [2.694, 7.632, 0.288], [1.628, 5.403, 5.305], [5.438, 7.09, 0.828], [2.084, 3.457, 0.063], [9.007, 6.498, 6.168], [9.216, 4.161, 9.455], [5.04, 4.307, 9.219], [9.258, 3.626, 6.583], [0.69, 8.003, 5.414], [6.516, 2.064, 5.621], [8.426, 6.911, 0.487], [6.8, 9.251, 9.382], [8.066, 4.353, 2.048], [4.287, 4.142, 4.764], [5.81, 5.957, 6.667], [4.376, 8.677, 2.441], [1.899, 0.243, 3.713], [1.685, 2.571, 5.53], [0.815, 2.768, 2.653], [8.352, 7.113, 3.372], [6.451, 9.556, 4.22], [5.089, 9.729, 6.915], [2.701, 5.11, 2.408], [5.625, 5.764, 3.452], [3.183, 7.629, 7.157]]}}, "structure_relaxed_by_dft": {"cubic_cell_side_angstrom": 10.033, "positions_angstrom": {"Al": [[0.268, 1.711, 8.525], [7.087, 2.16, 0.375], [1.254, 0.341, 0.667]], "N": [[4.236, 8.333, 0.721], [2.034, 3.658, 1.762], [0.479, 2.425, 6.836], [2.103, 7.029, 5.881], [9.484, 7.093, 4.61], [5.215, 7.165, 2.603], [2.713, 4.018, 5.586], [7.388, 5.606, 3.096], [4.241, 4.694, 3.1], [10.018, 5.059, 5.998], [1.13, 1.079, 2.382], [8.401, 5.16, 0.513], [6.926, 7.692, 0.197], [5.34, 5.468, 5.136], [9.802, 7.952, 6.878]], "O": [[2.632, 7.376, 8.681], [5.407, 9.81, 2.989], [6.928, 0.454, 0.351], [7.067, 3.102, 1.84], [7.818, 2.981, 5.982], [5.212, 5.602, 0.216], [8.023, 9.304, 8.321], [7.419, 6.387, 6.598], [2.587, 6.248, 1.192], [5.896, 3.009, 9.521], [1.649, 8.731, 0.732], [9.499, 7.421, 9.415], [1.716, 5.582, 3.65], [1.652, 1.874, 9.738], [0.313, 10.005, 8.946], [4.706, 7.022, 7.144], [7.119, 0.948, 4.57], [5.531, 4.746, 7.742], [0.704, 2.956, 4.264], [9.064, 7.365, 1.917], [9.473, 3.577, 2.283], [5.704, 1.219, 6.78], [2.494, 1.307, 4.869], [0.799, 4.234, 9.412], [3.437, 3.912, 9.352], [8.912, 2.468, 9.612], [8.658, 4.317, 7.952], [7.468, 8.413, 3.713], [5.534, 9.278, 8.401], [0.905, 9.401, 4.649], [5.257, 2.848, 4.934], [5.742, 9.0, 5.564], [3.517, 9.25, 6.884], [2.992, 9.191, 3.153]], "Si": [[9.494, 8.66, 8.369], [2.723, 7.642, 0.277], [1.617, 5.412, 5.294], [5.454, 7.084, 0.85], [2.082, 3.48, 0.071], [8.997, 6.513, 6.172], [9.201, 4.142, 9.447], [5.044, 4.308, 9.237], [9.241, 3.625, 6.571], [0.681, 8.023, 5.413], [6.506, 2.054, 5.601], [8.443, 6.894, 0.487], [6.804, 9.236, 9.397], [8.044, 4.345, 2.049], [4.281, 4.135, 4.767], [5.815, 5.932, 6.675], [4.374, 8.68, 2.443], [1.906, 0.249, 3.714], [1.671, 2.579, 5.52], [0.802, 2.786, 2.652], [8.363, 7.113, 3.351], [6.459, 9.551, 4.201], [5.121, 9.717, 6.903], [2.701, 5.131, 2.412], [5.619, 5.764, 3.463], [3.199, 7.634, 7.146]]}}, "run_times": ["a learned potential's quench at 7 K/ps in LAMMPS, 4 melts to a run, 4 runs (398 to 401 atoms): 5,155 to 5,351 s each on 4 vCPUs (AMD EPYC).", "a learned potential's quench of 6 small cells in LAMMPS (81 atoms): 333 s on 4 vCPUs (AMD EPYC).", "r²SCAN relaxation, 6 runs (78 to 83 atoms): 16 to 47 s each on 16 vCPUs (AMD EPYC, Intel Xeon).", "r²SCAN single point, 6 runs (78 to 83 atoms): 5 to 10 s each on 16 vCPUs (AMD EPYC, Intel Xeon).", "HSE06 single point, 6 runs (78 to 83 atoms): 10 to 13 s each on 16 vCPUs (AMD EPYC)."]}